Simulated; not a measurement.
{"series": "N₂ molecules in amorphous In–Ga–Zn oxide (In:Ga:Zn = 4:2:3)", "what_changes": "the site", "about": "These values are gathered from the members' own records, and the series may have further members that aren't given here. A pair of members is compared in the methods that have both. The methods disagree on it if two put it in opposite orders, each by more than any stated margin, and it's otherwise too close to tell if one is within that margin. Signs are counted likewise. A percentage is null where the mean size is within the margin. Agreement between methods doesn't show that they're right.", "quantities": [{"quantity": "the barrier of the lowest hop found at charge 0 (N₂ moves to another place), in eV"}, {"quantity": "the formation energy at charge 0, in eV", "methods_and_checks": ["Plane-wave PAW DFT in our DFT code, in periodic amorphous cells of about 72 metal atoms that a learned potential quenched and r²SCAN relaxed. r²SCAN found the structures, and the hybrids are single points there. DD-PBE0 has 1/ε∞ of exact exchange, and HISS is a double range-separated hybrid. Each site is an O that was chosen beside its cell's widest void. \"HSE06, relaxed\" is no single point, but has each structure converged again in HSE06. At each charge DFT relaxed starting structures about the site. Where a first round of those gave a form of the wanted sort, with an even number of electrons, a learned potential proposed more. The lowest form of that sort was taken, which needn't be the lowest in the cell. Where hops were searched, it then settled, step by step, into any lower minimum that it reaches with its charge kept, either over less than 0.2 eV or, if that minimum is no hop away, by a way no higher than its lowest hop. The film wasn't annealed about it. Only whole, neutral N₂ was searched. The first starts lay within about 3.5 Å of the chosen O, and were followed wherever they relaxed to. No dispersion correction was added, which would lower a molecule's energy in the film. Its turning and rattling are treated as harmonic vibrations, which is crude in a wide void. A formation energy counts from the free molecule at rest. A site that has no such form, as one that traps nothing, has no value. At 30 sites of ten such defects in three compositions, r²SCAN's search was repeated with up to twice the starts and other random shakes. Of their 55 forms, 51 kept their energy within 0.05 eV. The other four differed by 0.3 to 0.5 eV (20 to 35% of r²SCAN's mean gap), two each way, so a search can miss a lower form. In cells four times as large, relaxed again in r²SCAN at the lower cutoff and with no new search, 55 formation energies moved by 0.13 eV, and 39 levels by 0.12 (root mean squares; both about 9% of that gap). Those of charged added O, of two holes and of two trapped electrons moved by up to 0.5. At the same structures, 16 r²SCAN levels differed in VASP by 0.04 eV, and 47 formation energies by 0.08 (root mean squares; 3 and 6% of that gap). No energy or level of this defect in an amorphous film was compared with a measurement, so those and their trends with composition are unchecked."], "members": [{"member": "cell 1, site 76", "r²SCAN": 1.36, "HSE06": 1.8, "DD-PBE0": 1.77, "HSE06, relaxed": 1.79}, {"member": "cell 2, site 95", "r²SCAN": 1.92, "HSE06": 2.37, "DD-PBE0": 2.34, "HSE06, relaxed": 2.35}, {"member": "cell 3, site 128", "r²SCAN": 1.42, "HSE06": 1.83, "DD-PBE0": 1.8, "HSE06, relaxed": 1.83}, {"member": "cell 4, site 94", "r²SCAN": 0.87, "HSE06": 1.27, "DD-PBE0": 1.26, "HSE06, relaxed": 1.27}, {"member": "cell 5, site 77", "r²SCAN": 1.31, "HSE06": 1.7, "DD-PBE0": 1.66, "HSE06, relaxed": 1.69}, {"member": "cell 6, site 145", "r²SCAN": 0.92, "HSE06": 1.33, "DD-PBE0": 1.3, "HSE06, relaxed": 1.34}], "agreement": {"margin": 0.05, "all methods": {"on_each_member's_sign": {"agree": 6, "disagree": 0}, "on_each_pair's_order": {"agree": 12, "disagree": 0, "too_close_to_tell": 3}}, "HSE06 against r²SCAN": {"on_each_member's_sign": {"agree": 6, "disagree": 0}, "on_each_pair's_order": {"agree": 12, "disagree": 0, "too_close_to_tell": 3}, "mean_difference": 0.417, "mean_absolute_difference_as_percent_of_the_mean_size": 32.1, "mean_absolute_difference_in_changes_between_members_as_percent_of_their_mean_size": 6.2}, "DD-PBE0 against r²SCAN": {"on_each_member's_sign": {"agree": 6, "disagree": 0}, "on_each_pair's_order": {"agree": 12, "disagree": 0, "too_close_to_tell": 3}, "mean_difference": 0.388, "mean_absolute_difference_as_percent_of_the_mean_size": 29.9, "mean_absolute_difference_in_changes_between_members_as_percent_of_their_mean_size": 6.6}, "HSE06, relaxed against r²SCAN": {"on_each_member's_sign": {"agree": 6, "disagree": 0}, "on_each_pair's_order": {"agree": 12, "disagree": 0, "too_close_to_tell": 3}, "mean_difference": 0.412, "mean_absolute_difference_as_percent_of_the_mean_size": 31.7, "mean_absolute_difference_in_changes_between_members_as_percent_of_their_mean_size": 5.1}}}]}